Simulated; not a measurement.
{"subject": "Segregation of W to the Σ5 (310)[001] symmetric tilt boundary of Ir (fcc)", "series": ["Guests at the Σ5 (310)[001] symmetric tilt boundary of Ir (fcc), in which the guest changes", "W at the grain boundaries of Ir (fcc), in which the boundary changes", "W at the Σ5 (310)[001] symmetric tilt boundary of fcc metals, in which the host changes"], "method": "Plane-wave PAW r²SCAN, at a cutoff of 570 eV, with no spin–orbit coupling, zero-point energy or entropy. The periodic cell has 176 sites and one guest for every 0.94 nm² of the boundary, 9.8 Å from its images. Its size is fixed, and its second boundary, whose atoms are held, is 13.8 Å away. The learned potential PET-MAD proposed forms at the boundary from 21 starts. r²SCAN relaxed 6 of those forms, mostly the likeliest to be lowest. The perfect crystal, in a cell of 108 sites, was searched likewise. The starts had the guest both on sites and in holes, and an atom that it replaces goes to the perfect crystal. A guest beside a vacancy wasn't tried, and a large one may lie lower there. Relaxations ran to 0.015 eV/Å, looser than the program's default, on 4 k-points with a Gaussian smearing of 0.25 eV. Each energy is a single point on 23 k-points, at a smearing of 0.15 eV, with a search for lower electronic states, extrapolated to no smearing. In those the program solves a few k-points and interpolates to the rest, which isn't its default, and the search's trials take a coarser mesh. The other cells' meshes are about as dense. The other methods are such single points on r²SCAN's lowest structures, scaled to their own volume of Ir: PBEsol (330 eV, lengths × 0.9959) and RPBE (330 eV, lengths × 1.011). Neighbours are an element's atoms up to 1.25 times as far as its nearest. A segregation energy is a form's energy less that of the guest's lowest form in the perfect crystal, so a negative one means that the boundary binds it. Whether the guest would dissolve or precipitate isn't tested.", "known_errors": "In our tests on 14 cases in metals, twice the area moved the lowest segregation energy by 0.04 eV on average (6% of the mean size, and at most 0.20 eV), and the change in the work of separation by 0.05 eV on average (5% of the mean size, and at most 0.39 eV). Harder searches on other potentials found a form over 0.05 eV lower, in the bulk or at the boundary, in none of 40 random cases, and on the faces in 1 of 40.", "lab_check": "This sort missed its lab check, of segregation energies in metals. Differences between guests' enthalpies in one metal were off by 0.43 eV, or 139% of their measured size. The median of three of our higher-energy boundaries stood for a polycrystal. Ours is the lowest site's energy at 0 K, while a measurement is made hot, and averages over many sites.", "clean_boundary": {"method": "r²SCAN", "crystal": "fcc", "sigma": 5, "disorientation_deg": 36.87, "energy_J_m2": 1.66, "excess_volume_A": 0.41, "work_of_separation_J_m2": 5.01, "roomiest_hole_radius_A": 2.13, "roomiest_hole_radius_in_the_bulk_A": 1.92, "repeat_in_coincidence_cells": 1, "found_by": "A search of 1,660 trials on interatomic potentials, ranked by the learned PET-MAD, varied the grains' slide, the boundary's number of atoms and its repeat, at the crystal's composition. r²SCAN relaxed the lowest candidates, and this is the lowest of those that ended soundly, or the simplest that ties with it."}, "in_the_perfect_crystal": [{"form": "in place of Ir", "r²SCAN": {"site_without_the_guest": {"neighbours": "12 Ir at a mean 2.72 Å", "Voronoi_volume_A3": 14.2}, "guest_to_neighbours_A": {"Ir": [2.7, 2.7, 2.7, 2.7, 2.7, 2.7, 2.7, 2.7, 2.7, 2.7, 2.7, 2.7]}, "guest_Voronoi_volume_A3": 14.0, "largest_move_of_the_host_A": 0.03, "guest_Bader_charge_e": 1.37}}], "at_the_boundary": [{"form": "in place of Ir, 3.5 Å from the plane (the tightest site)", "such_places_per_nm2": 8.56, "r²SCAN": {"site_without_the_guest": {"neighbours": "12 Ir at a mean 2.71 Å", "Voronoi_volume_A3": 14.1}, "guest_to_neighbours_A": {"Ir": [2.62, 2.62, 2.68, 2.68, 2.7, 2.7, 2.72, 2.72, 2.76, 2.76, 2.76, 2.77]}, "guest_Voronoi_volume_A3": 14.0, "largest_move_of_the_host_A": 0.06, "guest_Bader_charge_e": 1.4, "segregation_energy_eV": -0.32}}, {"form": "in place of Ir, 2.3 Å from the plane", "such_places_per_nm2": 8.56, "r²SCAN": {"site_without_the_guest": {"neighbours": "11 Ir at a mean 2.70 Å", "Voronoi_volume_A3": 14.8}, "guest_to_neighbours_A": {"Ir": [2.6, 2.6, 2.68, 2.68, 2.69, 2.7, 2.7, 2.73, 2.79, 2.8, 2.8]}, "guest_Voronoi_volume_A3": 14.7, "largest_move_of_the_host_A": 0.07, "guest_Bader_charge_e": 1.37, "segregation_energy_eV": -0.02}}, {"form": "in place of Ir, 2.9 Å from the plane", "such_places_per_nm2": 8.56, "r²SCAN": {"site_without_the_guest": {"neighbours": "12 Ir at a mean 2.71 Å", "Voronoi_volume_A3": 14.2}, "guest_to_neighbours_A": {"Ir": [2.66, 2.66, 2.67, 2.67, 2.68, 2.68, 2.72, 2.72, 2.73, 2.74, 2.74, 2.76]}, "guest_Voronoi_volume_A3": 14.0, "largest_move_of_the_host_A": 0.05, "guest_Bader_charge_e": 1.36, "segregation_energy_eV": 0.1}}, {"form": "in place of Ir, 1.8 Å from the plane", "such_places_per_nm2": 8.56, "r²SCAN": {"site_without_the_guest": {"neighbours": "10 Ir at a mean 2.67 Å", "Voronoi_volume_A3": 14.9}, "guest_to_neighbours_A": {"Ir": [2.49, 2.63, 2.63, 2.64, 2.69, 2.7, 2.7, 2.7, 2.73, 2.73]}, "guest_Voronoi_volume_A3": 14.9, "largest_move_of_the_host_A": 0.05, "guest_Bader_charge_e": 1.36, "segregation_energy_eV": 0.22}}, {"form": "in place of Ir, 1.1 Å from the plane (the roomiest site)", "such_places_per_nm2": 8.56, "r²SCAN": {"site_without_the_guest": {"neighbours": "10 Ir at a mean 2.75 Å", "Voronoi_volume_A3": 16.6}, "guest_to_neighbours_A": {"Ir": [2.69, 2.72, 2.72, 2.74, 2.75, 2.76, 2.77, 2.77, 2.77, 2.78]}, "guest_Voronoi_volume_A3": 16.6, "largest_move_of_the_host_A": 0.06, "guest_Bader_charge_e": 1.31, "segregation_energy_eV": 0.35}}, {"form": "in place of Ir, 0.6 Å from the plane", "such_places_per_nm2": 8.56, "r²SCAN": {"site_without_the_guest": {"neighbours": "9 Ir at a mean 2.68 Å", "Voronoi_volume_A3": 15.4}, "guest_to_neighbours_A": {"Ir": [2.49, 2.61, 2.61, 2.65, 2.66, 2.74, 2.74, 2.79, 2.79]}, "guest_Voronoi_volume_A3": 15.2, "largest_move_of_the_host_A": 0.05, "guest_Bader_charge_e": 1.3, "segregation_energy_eV": 0.51}}], "lowest_form": {"segregation_energy_eV": {"r²SCAN": -0.32, "PBEsol": -0.31, "RPBE": -0.29}, "agreement": "The methods agree on the sign. In r²SCAN, PBEsol and RPBE the boundary binds the guest. They span 0.03 eV, or 9% of the largest."}, "cohesion": {"method": "The cell is parted at the weakest cut that was found for the clean boundary (others may be as weak) by 13 Å of vacuum, with a dipole correction, and relaxed. The change in the work of separation is the guest's energy on the faces less that in its lowest form at the boundary (Rice and Wang's measure), so a positive one strengthens it and a negative one embrittles it. This is ideal brittle parting, with no plasticity, and it matters only as far as the guest gathers there. r²SCAN relaxed 3 of the potential's forms on the faces. Some places that would also draw an added Ir atom out of the perfect crystal aren't counted for an added guest.", "lab_check": "This sort passed its lab check, of the sign of a guest's effect on cohesion in metals. Most of those measurements are loose, and the size of the change is unchecked.", "with_the_guest_in_its_lowest_form_on_or_just_under_either_face": {"form": "in place of Ir, 2.8 Å beneath the outermost plane of a face", "r²SCAN": {"site_without_the_guest": {"neighbours": "12 Ir at a mean 2.70 Å", "Voronoi_volume_A3": 14.0}, "guest_to_neighbours_A": {"Ir": [2.6, 2.65, 2.65, 2.65, 2.68, 2.68, 2.71, 2.71, 2.76, 2.76, 2.76, 2.76]}, "guest_Voronoi_volume_A3": 13.8, "largest_move_of_the_host_A": 0.06, "guest_Bader_charge_e": 1.42, "change_in_work_function_eV": -0.05, "segregation_energy_eV": -0.31}, "change_in_work_of_separation_eV_per_guest": {"r²SCAN": 0.01, "PBEsol": 0.02, "RPBE": 0.01}, "at_this_coverage": {"r²SCAN": {"J_m2": 0.0, "percent_of_the_clean_work": 0.0}}, "agreement": "In r²SCAN, PBEsol and RPBE the value is within 0.05 eV of zero."}, "with_the_guest_left_where_that_cut_finds_it": "the same form"}, "structure": {"about": "The lowest form at the boundary, relaxed in r²SCAN, in Å, from the guest outwards. The boundary is normal to z.", "cell": [[7.69, 6.079, 0.0], [-7.69, 6.079, 0.0], [0.0, 0.0, 27.56]], "atoms": "W 0.00 0.00 0.00; Ir 1.94 0.59 1.66; Ir -1.95 0.59 1.66; Ir 0.00 -1.23 2.38; Ir 0.00 2.44 1.13; Ir 1.91 -1.83 0.54; Ir -1.91 -1.83 0.54; Ir -1.90 1.80 -0.73; Ir 1.90 1.80 -0.73; Ir 0.00 -2.44 -1.29; Ir 1.91 -0.62 -1.89; Ir -1.92 -0.62 -1.89; Ir 0.00 1.18 -2.51; Ir 0.00 -3.64 1.15; Ir 3.85 0.01 -0.09; Ir -3.85 0.00 -0.08; Ir 0.00 3.63 -1.30; Ir 0.00 -1.24 -3.72; Ir -1.92 -0.12 4.06; Ir 1.92 -0.12 4.06; Ir -1.92 2.94 2.87; Ir 1.91 2.94 2.87; Ir 3.82 2.43 1.15; Ir 1.92 4.23 0.55; Ir -1.92 4.23 0.55; Ir -3.83 2.43 1.15; Ir 3.85 -1.23 2.37; Ir 1.93 -3.16 2.87; Ir -3.85 -1.23 2.37; Ir -1.93 -3.16 2.87; Ir -3.83 -2.44 -1.30; Ir 3.83 -2.44 -1.30; Ir -1.93 -4.26 -0.73; Ir 1.93 -4.26 -0.73; Ir -3.84 1.20 -2.51; Ir 3.84 1.20 -2.51; Ir -1.92 3.03 -3.14; Ir 1.92 3.03 -3.14; Ir 1.92 -3.04 -3.14; Ir -1.92 -3.04 -3.14; Ir 1.92 0.60 -4.34; Ir -1.92 0.60 -4.34; Ir 0.00 1.82 4.56; Ir 0.00 4.92 2.40; Ir -3.85 -1.25 -3.73; Ir 3.86 -1.25 -3.73; Ir 0.00 -4.90 -2.52; Ir 0.00 2.42 -4.98; Ir 0.00 -0.61 5.78; Ir 5.76 0.59 1.64; Ir -5.77 0.59 1.64; Ir 0.00 -6.08 -0.08; Ir 0.00 4.83 -3.72; Ir 5.76 -0.62 -1.90; Ir -5.76 -0.62 -1.90; Ir 1.92 -2.46 5.27; Ir -1.92 -2.46 5.27; Ir 0.00 -0.03 -6.13; Ir -1.92 -1.84 -5.56; Ir 1.92 -1.84 -5.56; Ir 0.00 -3.67 -4.96; Ir 3.84 1.81 4.55; Ir -3.84 1.81 4.55; Ir 0.00 -4.26 4.55; Ir 1.92 3.63 5.27; Ir -1.92 3.63 5.27; Ir -3.84 2.41 -4.96; Ir 3.84 2.41 -4.96; Ir -1.92 1.19 6.38; Ir 1.92 1.19 6.38; Ir 3.85 -0.60 5.78; Ir -3.85 -0.60 5.78; Ir -5.76 -0.11 4.05; Ir 5.77 -0.11 4.05; Ir -3.84 -0.02 -6.14; Ir 3.84 -0.02 -6.14; Ir -5.77 0.60 -4.34; Ir 5.77 0.59 -4.34; Ir -1.93 4.24 -5.56; Ir 1.93 4.24 -5.56; Ir 1.92 1.79 -6.78; Ir -1.92 1.79 -6.78; Ir 0.00 -3.04 7.00; Ir 0.00 3.04 7.00; Ir 0.00 -2.44 -7.41; Ir 0.00 5.48 5.78; Ir -1.92 -1.23 7.65; Ir 1.92 -1.23 7.65; Ir 0.00 0.59 8.22; Ir 0.00 3.64 -7.40; Ir 1.92 -4.29 -6.78; Ir -1.92 -4.29 -6.78; Ir -1.92 -0.64 -8.01; Ir 1.93 -0.64 -8.00; Ir 3.85 -3.04 7.00; Ir -3.85 -3.04 7.00; Ir 0.00 1.20 -8.51; Ir 0.00 6.06 -6.13; Ir 5.77 1.19 6.37; Ir -5.77 1.19 6.37; Ir -3.84 -2.44 -7.41; Ir 3.85 -2.44 -7.41; Ir -3.84 0.59 8.22; Ir 3.85 0.59 8.22; Ir -1.92 2.42 8.82; Ir 1.92 2.42 8.82; Ir -3.84 1.20 -8.51; Ir 3.85 1.20 -8.51; Ir 0.00 -1.85 9.44; Ir -5.77 -1.22 7.65; Ir 5.77 -1.22 7.65; Ir 1.92 -3.66 8.82; Ir -1.92 -3.66 8.82; Ir 0.00 -1.13 -9.73; Ir 0.00 -4.88 -8.51; Ir 0.00 -5.49 8.22; Ir -5.76 -0.64 -8.00; Ir 5.77 -0.64 -8.00; Ir -1.92 3.01 -9.23; Ir 1.92 3.01 -9.23; Ir -1.92 -3.07 -9.23; Ir 1.92 -3.07 -9.23; Ir -1.92 0.00 10.06; Ir 1.92 0.00 10.06; Ir 0.00 4.23 9.44; Ir -3.84 -1.84 9.44; Ir 3.85 -1.84 9.44; Ir -3.84 -1.14 -9.73; Ir 3.85 -1.13 -9.73; Ir 0.00 1.79 10.64; Ir 0.00 4.94 -9.73; Ir 0.00 1.90 -10.91; Ir -3.84 1.79 10.64; Ir 3.85 1.79 10.64; Ir 0.00 -4.29 10.64; Ir -1.92 -0.03 -11.41; Ir 1.92 -0.03 -11.41; Ir -5.77 0.00 10.07; Ir 5.77 0.00 10.07; Ir 0.00 -4.18 -10.91; Ir -1.92 -2.44 11.26; Ir 1.92 -2.44 11.26; Ir -3.84 1.90 -10.91; Ir 3.85 1.90 -10.91; Ir 0.00 -0.63 11.88; Ir -1.92 3.63 11.26; Ir 1.92 3.63 11.26; Ir 0.00 -1.84 -12.13; Ir -3.84 -0.63 11.88; Ir 3.85 -0.63 11.88; Ir -1.92 1.20 12.48; Ir 1.93 1.20 12.48; Ir -5.77 -0.03 -11.41; Ir 5.77 -0.03 -11.41; Ir 0.00 4.24 -12.13; Ir -3.84 -1.84 -12.13; Ir 3.85 -1.84 -12.13; Ir -1.92 2.39 -12.63; Ir 1.93 2.39 -12.63; Ir 0.00 5.45 11.88; Ir 0.00 0.60 -13.23; Ir -1.92 -3.69 -12.63; Ir 1.93 -3.69 -12.63; Ir 0.00 3.01 13.05; Ir 0.00 -3.07 13.05; Ir -3.84 0.60 -13.23; Ir 3.85 0.60 -13.23; Ir -5.77 1.20 12.49; Ir 5.77 1.20 12.48; Ir -1.92 -1.25 13.70; Ir 1.92 -1.25 13.70; Ir -3.84 3.01 13.05; Ir 3.85 3.01 13.05; Ir 0.00 -5.48 -13.23; Ir -5.77 -1.25 13.70; Ir 5.77 -1.25 13.70"}, "run_times": ["relaxations with the learned potential PET-MAD, which propose the guest's sites, 3 runs (108 to 176 atoms): 128 to 323 s each on 16 vCPUs (AMD EPYC, Intel Xeon).", "r²SCAN relaxation, 4 runs (108 to 109 atoms): 135 to 548 s each on 8 vCPUs (AMD EPYC).", "r²SCAN single point, with a search for lower electronic states, in the DFT code (108 atoms): 302 s on 16 vCPUs (AMD EPYC).", "r²SCAN single point, with a search for lower electronic states, in the DFT code, 9 runs (108 to 176 atoms): 51 to 126 s each on one H100.", "PBEsol stresses of the perfect crystal, for its lattice, in the DFT code (1 atoms): 5 s on 16 vCPUs (AMD EPYC).", "PBEsol single point, with a search for lower electronic states, in the DFT code, 2 runs (108 atoms): 139 to 269 s each on 8 vCPUs (AMD EPYC).", "RPBE stresses of the perfect crystal, for its lattice, in the DFT code (1 atoms): 5 s on 16 vCPUs (AMD EPYC).", "RPBE single point, with a search for lower electronic states, in the DFT code, 2 runs (108 atoms): 145 to 273 s each on 8 vCPUs (AMD EPYC).", "r²SCAN relaxation, 5 runs (176 atoms): 16 to 32 s each on one H100.", "r²SCAN relaxation, 7 runs (176 atoms): 404 to 2,232 s each on 16 vCPUs (AMD EPYC, Intel Xeon).", "r²SCAN single point, with a search for lower electronic states, in the DFT code, 2 runs (176 atoms): 64 to 105 s each on one H200.", "PBEsol single point, with a search for lower electronic states, in the DFT code, 2 runs (176 atoms): 31 to 35 s each on one H100.", "PBEsol single point, with a search for lower electronic states, in the DFT code (176 atoms): 29 s on one H200.", "RPBE single point, with a search for lower electronic states, in the DFT code, 2 runs (176 atoms): 31 to 41 s each on one H100.", "RPBE single point, with a search for lower electronic states, in the DFT code (176 atoms): 31 s on one H200.", "r²SCAN relaxation (176 atoms): 18 s on one H200.", "PBEsol single point, with a search for lower electronic states, in the DFT code (176 atoms): 856 s on 16 vCPUs (AMD EPYC).", "RPBE single point, with a search for lower electronic states, in the DFT code (176 atoms): 926 s on 16 vCPUs (AMD EPYC)."]}